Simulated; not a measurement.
{"material": "P-4m2 InGaAs₂(001) [zincblende (100)] on Pnma Ba₅P₄(010)", "family": "junctions of semiconductors and insulators", "design": {"substrate": "Ba5P4", "film": "InGaAs2", "fit": 1}, "method": "Our DFT code. r²SCAN+rVV10 with PAW at 480 eV and a dipole correction, on two stoichiometric slabs that meet at one interface, in vacuum. A metal's slab is about 12 Å thick, and another's about 18 to 22 Å, or less in the densest crystals. The learned potential PET-MAD, with D3, thins the strained film, relaxes each slab's far face, and searches the placings of a few stored endings. It moves a magnetic metal, and some other magnets, only as a whole, and those thin as a usual metal does. For up to three pairs of endings, DFT then relaxes up to 6 Å on each side of the interface, with the rest of the film rigid, and the same atoms of each slab alone. The values are those of the pair with the highest work of separation less the cost of its two cuts, which is the potential's less what the bare slabs gain in DFT. Band edges are the unstrained bulk crystals' in HSE06, plus spin–orbit shifts from r²SCAN in VASP where an element is as heavy as Cu (in a magnet, only with Se, Br, Te or I). They are lined up by the atoms' potentials in each slab's middle, and followed to the interface along any field there. Where a metal's carriers enter r²SCAN's own bands, they are read just behind the relaxed atoms. The crystals were relaxed once beforehand in VASP's r²SCAN+rVV10, and PET-MAD ranked their faces.", "check_against_measurements": {"summary": "The valence offsets were compared with published measurements on 103 pairs, whatever face was measured, and the conduction offsets on 40, many of them derived from measured gaps. They were 0.91 and 0.93 eV off (root mean square). Half of the valence offsets were within 0.38 eV, but 19 missed by over 1 eV, and the worst by 3.9 eV. Sorted afterwards, those with a face that is said to be made neutral by a partly filled plane, or with a warning of a field, did no better than predicting no change, and those with a gap of over 6 eV were about 1.2 eV off. The work and the dipole are unchecked. About a fifth of the library was added after this comparison: most of its magnets, ordered alloys and semimetals, every crystal of over 24 atoms, and those with Pr, Nd or a noble gas.", "properties": {"valence offset": {"bar": "missed, with a mean error in a change of 0.92 eV, against a bar of 0.35 and 1.76 for predicting no change", "least_change_taken_as_resolved": "0.95 eV"}, "conduction offset": {"bar": "missed, with a mean error in a change of 0.70 eV, against a bar of 0.35 and 1.42 for predicting no change", "least_change_taken_as_resolved": "0.95 eV"}}}, "no_result": "The band edges of bulk Ba₅P₄ couldn't be calculated, so no DFT was run on the interface. The electrons did not reach self-consistency.", "run_times": ["structure search with the learned potential PET-MAD and D3 (118 atoms): 199 s on 16 vCPUs (AMD EPYC).", "r²SCAN+rVV10 potentials and edges of a bulk crystal in our DFT code, 2 runs (4 to 36 atoms): 6 to 35 s each on 16 vCPUs (AMD EPYC, Intel Xeon).", "HSE06 band edges of a bulk crystal in our DFT code (36 atoms): 22 s on 60 vCPUs (AMD EPYC).", "HSE06 band edges of a bulk crystal in our DFT code (4 atoms): 7 s on 16 vCPUs (AMD EPYC)."]}